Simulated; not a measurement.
{"material": "P3₁21 GeO₂(10-10) on Pbam PbZrO₃(011)", "family": "junctions of semiconductors and insulators", "design": {"substrate": "PbZrO3", "film": "GeO2 P3_121", "fit": 1}, "method": "One abrupt interface between two stoichiometric slabs in vacuum, at 0 K, with the film strained to the substrate. Indices are on the axes of each space group's standard setting. Each crystal was relaxed beforehand in r²SCAN+rVV10 in VASP. The learned potential PET-MAD ranked its faces and endings, and with D3 chose the arrangement, and but for magnetic metals and some other magnets set the film's thinning and inner displacements and each slab's far face, which DFT holds as they are. r²SCAN+rVV10 in our DFT code (PAW, 480 eV, dipole correction) relaxed up to 6 Å on each side of the interface, and the same atoms of each slab alone, for up to three pairs of endings. The values are those of the pair with the highest work of separation less the cost of its two cuts, which is the potential's less what the bare slabs gain in DFT. Band edges are those of the unstrained bulk crystals in HSE06, plus any spin–orbit shift from r²SCAN in VASP, lined up by the atoms' potentials in each slab's middle, and followed to the interface along any field there.", "check_against_measurements": {"summary": "The valence offsets were compared with published measurements on 103 pairs, whatever face was measured, and the conduction offsets on 40, many of them derived from measured gaps. They were 0.91 and 0.93 eV off (root mean square). Half of the valence offsets were within 0.38 eV, but 19 missed by over 1 eV, and the worst by 3.9 eV. Sorted afterwards, those with a face that is said to be made neutral by a partly filled plane, or with a warning of a field, did no better than predicting no change, and those with a gap of over 6 eV were about 1.2 eV off. The work and the dipole are unchecked. About a fifth of the library was added after this comparison: most of its magnets, ordered alloys and semimetals, every crystal of over 24 atoms, and those with Pr, Nd or a noble gas.", "properties": {"valence offset": {"bar": "missed, with a mean error in a change of 0.92 eV, against a bar of 0.35 and 1.76 for predicting no change", "least_change_taken_as_resolved": "0.95 eV"}, "conduction offset": {"bar": "missed, with a mean error in a change of 0.70 eV, against a bar of 0.35 and 1.42 for predicting no change", "least_change_taken_as_resolved": "0.95 eV"}}}, "warnings": ["Only those faces of PbZrO₃ that have small cells were tried, so it may have one of lower energy.", "Nothing tests how far the two crystals would react in time, or whether this interface could be grown. Other faces, endings or oxygen contents can give very different values."], "caution": "Some of these results are doubtful; see the notes after them.", "substrate": {"formula": "PbZrO3", "space_group": "Pbam", "lattice_lengths_A": [5.88, 11.804, 8.193], "face": "(011)", "cells_in_the_ending": 1, "outer_planes_before_relaxing": "O, O at 0.4 Å, Pb₂Zr₂O at 1.1 Å, O at 1.4 Å (the cut goes through a plane of O₂, and leaves it partly filled, with O)", "on_the_relaxed_bare_face": "each element's outermost atom lies at a depth of 0.0 Å for O, 0.8 Å for Pb and 1.5 Å for Zr", "hse06_gap_eV": 3.53, "r2scan_rvv10_gap_without_spin_orbit_coupling_eV": 3.12, "spin_orbit_coupling_included": true, "bare_ionisation_energy_eV": 6.69, "bare_electron_affinity_eV": 3.15}, "film": {"formula": "GeO2", "space_group": "P3_121", "lattice_lengths_A": [4.927, 4.927, 5.651], "face": "(10-10)", "cells_in_the_ending": 1, "outer_planes_before_relaxing": "O, GeO at 0.5 Å, GeO at 1.2 Å, O at 1.6 Å", "on_the_relaxed_bare_face": "each element's outermost atom lies at a depth of 0.0 Å for O and 0.8 Å for Ge", "note": "The lattice lengths are the unstrained crystal's, and the bare levels the strained film's.", "hse06_gap_eV": 5.43, "r2scan_rvv10_gap_without_spin_orbit_coupling_eV": 4.14, "spin_orbit_coupling_included": true, "bare_ionisation_energy_eV": 9.6, "bare_electron_affinity_eV": 4.16}, "fit": "3 cells of GeO₂(10-10) on 1 of PbZrO₃(011), with [0001] along [100], in 84.5 Å² and 255 atoms; the film is strained by +4.1% and −2.8% in the plane and −0.3% along its normal", "values": {"valence_offset_eV": -1.84, "conduction_offset_eV": 0.06, "work_of_separation_J_per_m2": 1.92, "shortest_distance_across_A": 1.72, "interface_dipole_eV": 1.07, "alignment": "between types I and II, as the two conduction edges are nearly level"}, "standard_errors": {}, "definitions": {"valence_offset_eV": "The film's valence edge less the substrate's.", "conduction_offset_eV": "The film's conduction edge less the substrate's.", "work_of_separation_J_per_m2": "The energy to part the interface into two relaxed slabs, with the film still strained.", "shortest_distance_across_A": "The shortest distance between an atom of the substrate and one of the film.", "interface_dipole_eV": "How far joining raises the film's levels against the substrate's, from where a common vacuum level puts them."}, "search": ["the learned potential PET-MAD, with D3's dispersion, relaxed 64 placings of 2 pairs of endings, and has a work of separation of 1.98 J/m² for this one", "PbZrO₃ ends, before relaxing and in one cell of its face, in O, O at 0.4 Å, Pb₂Zr₂O at 1.1 Å, O at 1.4 Å (the cut goes through a plane of O₂, and leaves it partly filled, with O)", "GeO₂ ends, before relaxing and in one cell of its face, in O, GeO at 0.5 Å, GeO at 1.2 Å, O at 1.6 Å", "GeO₂ is chiral, and the search may have laid it in either hand"], "other_endings": ["in the same DFT with GeO₂ ending in O, Ge at 0.4 Å, O at 0.7 Å, O at 1.7 Å, which ranks 0.68 J/m² behind: valence offset −1.82 eV, conduction offset +0.08 eV, dipole +1.05 eV and work of separation 1.35 J/m², with a bare ionisation energy of 9.55 eV for GeO₂ and Ge–O nearest across (its joined cell's furthest atom, of O, moved 1.58 Å; less sure, for states deep in a bare slab's gap, a rearranged joined cell and a rearranged bare slab)"], "bonding": "shortest distance across 1.72 Å (Ge–O, the film's atom first); contacts within 1.17 times their covalent radii and 0.7 Å of both atoms' shortest: Ge–O 3.6 per nm² at 1.72–1.76 Å, O–Zr 3.6 per nm² at 2.12–2.47 Å, O–Pb 1.2 per nm² at 2.48 Å", "structure": {"cell_A": [[5.88, 0.0, 0.0], [0.0, 14.369, 0.0], [0.0, 0.0, 56.0]], "symbols": "O O O Pb Zr Zr Pb O O O O O O Pb Zr Zr Pb O O O O O O Pb Zr Zr Pb O O O O O O Pb Zr Zr Pb O O O O O O Pb Zr Zr Pb O O O O O O Pb Zr Zr Pb O O O O O O Pb Zr Zr Pb O O O O O O Pb Zr Zr Pb O O O O O O Pb Zr Zr Pb O O O O O O Pb Zr Zr Pb O O O O O O Pb Zr Zr Pb O O O O O O Pb Zr Zr Pb O O O O Ge O O O Ge Ge O O O Ge O O O Ge Ge O O O Ge O O O Ge Ge O O O Ge O O O Ge Ge O O O Ge O O O Ge Ge O O O Ge O O O Ge Ge O O O Ge O O O Ge Ge O O O Ge O O O Ge Ge O O O Ge O O O Ge Ge O O O Ge O O O Ge Ge O O O Ge O O O Ge Ge O O O Ge O O O Ge Ge O O O Ge O O O Ge Ge O O O Ge O O O Ge Ge O O O Ge O O O Ge Ge O O", "substrate_atoms": 120, "positions_from_the_learned_potential_A": [[1.96, 10.78, 7.61], [0.89, 3.33, 7.92], [4.57, 1.22, 9.03], [2.0, 8.69, 8.35], [1.45, 4.72, 9.18], [1.52, 11.81, 9.18], [0.79, 1.23, 8.36], [4.01, 8.55, 9.26], [3.12, 5.75, 9.23], [0.09, 5.98, 9.76], [2.85, 13.03, 9.92], [5.7, 12.73, 9.6], [1.38, 10.15, 10.31], [4.3, 3.12, 10.54], [4.31, 6.91, 10.45], [4.43, 14.15, 10.47], [4.56, 10.31, 10.72], [1.88, 3.51, 10.72], [0.41, 0.81, 11.12], [3.37, 1.28, 11.56], [2.67, 7.77, 11.66], [5.53, 8.26, 11.68], [4.08, 5.46, 12.08], [1.14, 13.05, 12.34], [1.47, 9.3, 12.27], [1.48, 2.12, 12.24], [1.73, 5.79, 12.39], [4.64, 13.19, 12.43], [0.06, 10.75, 12.87], [3.02, 10.55, 12.89], [5.81, 3.18, 13.11], [2.87, 3.15, 13.51], [1.62, 0.63, 13.72], [4.65, 8.09, 13.91], [4.36, 11.72, 13.93], [4.46, 4.53, 13.93], [4.13, 0.97, 13.95], [1.18, 8.43, 14.14], [2.76, 5.79, 14.48], [5.7, 6.01, 14.64], [0.18, 12.67, 14.91], [3.12, 12.9, 15.07], [4.7, 10.26, 15.41], [1.75, 3.35, 15.6], [1.42, 14.15, 15.62], [1.52, 6.97, 15.62], [1.23, 10.59, 15.64], [4.26, 3.68, 15.83], [2.94, 1.21, 16.14], [0.0, 1.1, 16.31], [2.94, 8.07, 16.61], [0.0, 7.95, 16.78], [1.32, 5.48, 17.08], [4.17, 12.94, 17.27], [4.46, 2.2, 17.29], [4.36, 9.38, 17.3], [4.69, 5.82, 17.31], [1.76, 13.28, 17.51], [0.18, 10.64, 17.85], [3.12, 10.86, 18.0], [2.76, 3.15, 18.28], [5.7, 3.38, 18.43], [4.12, 0.73, 18.77], [1.19, 8.2, 18.97], [1.52, 4.63, 18.98], [1.42, 11.82, 18.99], [1.71, 1.07, 19.01], [4.56, 8.53, 19.2], [0.0, 6.06, 19.5], [2.94, 5.94, 19.67], [0.0, 12.92, 19.97], [2.94, 12.8, 20.14], [1.62, 10.33, 20.45], [4.65, 3.42, 20.64], [4.36, 7.05, 20.66], [4.46, 14.23, 20.66], [4.13, 10.66, 20.68], [1.18, 3.76, 20.87], [2.76, 1.12, 21.21], [5.7, 1.34, 21.37], [0.18, 8.0, 21.64], [3.12, 8.23, 21.8], [4.7, 5.58, 22.14], [1.75, 13.05, 22.33], [1.42, 9.48, 22.35], [1.52, 2.3, 22.35], [1.23, 5.92, 22.37], [4.26, 13.37, 22.59], [2.97, 10.91, 22.88], [0.04, 10.84, 23.06], [3.09, 3.28, 23.2], [0.06, 3.28, 23.48], [1.63, 0.76, 23.78], [4.01, 8.14, 24.13], [4.44, 11.86, 24.03], [4.4, 4.73, 24.05], [4.55, 1.39, 23.99], [1.65, 8.56, 24.22], [0.08, 5.97, 24.57], [2.96, 6.04, 24.61], [2.82, 12.74, 25.14], [0.04, 12.95, 25.26], [4.22, 10.46, 25.62], [1.66, 3.75, 25.87], [1.63, 0.05, 25.58], [1.19, 7.2, 25.81], [1.44, 10.84, 25.81], [4.23, 3.57, 25.79], [0.3, 1.44, 26.25], [3.42, 0.77, 26.27], [5.59, 8.19, 26.7], [2.85, 8.13, 26.74], [1.54, 5.66, 27.09], [4.5, 13.12, 27.17], [4.61, 2.27, 27.33], [4.18, 9.49, 27.39], [3.47, 6.11, 28.09], [2.82, 11.3, 27.92], [0.01, 10.7, 27.9], [2.65, 2.61, 27.93], [2.96, 9.89, 48.39], [4.34, 13.98, 47.48], [0.01, 9.33, 48.32], [3.88, 12.3, 47.18], [1.14, 11.57, 46.99], [1.44, 9.96, 47.49], [2.46, 12.33, 46.11], [1.81, 9.15, 45.95], [4.62, 9.8, 45.85], [2.91, 11.66, 44.58], [4.34, 10.65, 44.39], [5.85, 11.48, 44.09], [3.86, 9.58, 43.13], [0.99, 9.01, 42.78], [0.45, 12.16, 42.53], [2.43, 9.76, 42.12], [1.88, 11.4, 41.86], [4.93, 11.99, 41.5], [2.96, 9.17, 40.56], [4.38, 13.0, 40.19], [5.8, 9.17, 39.83], [3.86, 11.97, 38.88], [0.99, 11.41, 38.53], [0.45, 9.77, 38.28], [2.43, 12.16, 37.86], [1.88, 9.0, 37.61], [4.93, 9.59, 37.25], [2.96, 11.57, 36.3], [4.38, 10.61, 35.94], [5.8, 11.57, 35.57], [3.86, 9.58, 34.62], [0.99, 9.01, 34.27], [0.45, 12.16, 34.02], [2.45, 9.77, 33.62], [1.91, 11.42, 33.4], [4.96, 11.99, 32.93], [3.22, 9.37, 32.07], [4.4, 13.06, 31.68], [0.77, 8.59, 31.44], [3.91, 12.25, 30.2], [1.12, 11.3, 30.36], [0.53, 9.93, 29.4], [2.35, 12.13, 29.41], [2.08, 9.01, 29.23], [4.93, 8.99, 29.63], [2.96, 5.1, 48.39], [4.34, 9.19, 47.48], [0.01, 4.54, 48.32], [3.88, 7.51, 47.18], [1.14, 6.78, 46.99], [1.44, 5.17, 47.49], [2.46, 7.54, 46.11], [1.81, 4.36, 45.95], [4.62, 5.01, 45.85], [2.91, 6.87, 44.58], [4.34, 5.86, 44.39], [5.85, 6.69, 44.09], [3.86, 4.79, 43.13], [0.99, 4.22, 42.78], [0.45, 7.37, 42.53], [2.43, 4.97, 42.12], [1.88, 6.61, 41.86], [4.93, 7.2, 41.5], [2.96, 4.38, 40.56], [4.38, 8.21, 40.19], [5.8, 4.38, 39.83], [3.86, 7.18, 38.88], [0.99, 6.62, 38.53], [0.45, 4.98, 38.28], [2.43, 7.37, 37.86], [1.88, 4.21, 37.61], [4.93, 4.8, 37.25], [2.96, 6.78, 36.3], [4.38, 5.82, 35.94], [5.8, 6.78, 35.57], [3.86, 4.79, 34.62], [0.99, 4.22, 34.27], [0.45, 7.37, 34.02], [2.42, 5.0, 33.66], [1.96, 6.65, 33.42], [5.1, 7.07, 32.77], [2.89, 4.28, 32.15], [5.22, 7.54, 31.03], [5.66, 4.39, 31.36], [3.48, 7.05, 30.61], [0.12, 6.53, 29.77], [0.27, 4.79, 29.73], [2.41, 8.41, 30.87], [2.0, 4.53, 29.66], [5.35, 3.89, 28.47], [2.96, 0.31, 48.39], [4.34, 4.4, 47.48], [0.01, 14.11, 48.32], [3.88, 2.72, 47.18], [1.14, 1.99, 46.99], [1.44, 0.38, 47.49], [2.46, 2.75, 46.11], [1.81, 13.94, 45.95], [4.62, 0.22, 45.85], [2.91, 2.08, 44.58], [4.34, 1.07, 44.39], [5.85, 1.9, 44.09], [3.86, 0.0, 43.13], [0.99, 13.8, 42.78], [0.45, 2.58, 42.53], [2.43, 0.18, 42.12], [1.88, 1.82, 41.86], [4.93, 2.41, 41.5], [2.96, 13.96, 40.56], [4.38, 3.42, 40.19], [5.8, 13.96, 39.83], [3.86, 2.4, 38.88], [0.99, 1.83, 38.53], [0.45, 0.19, 38.28], [2.43, 2.58, 37.86], [1.88, 13.79, 37.61], [4.93, 0.01, 37.25], [2.96, 1.99, 36.3], [4.38, 1.03, 35.94], [5.8, 1.99, 35.57], [3.86, 0.0, 34.62], [0.99, 13.8, 34.27], [0.45, 2.58, 34.02], [2.43, 0.18, 33.63], [1.9, 1.82, 33.38], [4.92, 2.31, 33.05], [2.95, 13.96, 32.06], [4.33, 3.37, 31.83], [5.8, 14.02, 31.29], [3.85, 2.38, 30.47], [1.08, 1.89, 30.28], [0.44, 0.35, 29.78], [2.4, 2.81, 29.62], [1.65, 13.7, 28.91], [5.06, 0.65, 28.63]], "relaxed_positions_A": [[1.96, 10.78, 7.61], [0.89, 3.33, 7.92], [4.57, 1.22, 9.03], [2.0, 8.69, 8.35], [1.45, 4.72, 9.18], [1.52, 11.81, 9.18], [0.79, 1.23, 8.36], [4.01, 8.55, 9.26], [3.12, 5.75, 9.23], [0.09, 5.98, 9.76], [2.85, 13.03, 9.92], [5.7, 12.73, 9.6], [1.38, 10.15, 10.31], [4.3, 3.12, 10.54], [4.31, 6.91, 10.45], [4.43, 14.15, 10.47], [4.56, 10.31, 10.72], [1.88, 3.51, 10.72], [0.41, 0.81, 11.12], [3.37, 1.28, 11.56], [2.67, 7.77, 11.66], [5.53, 8.26, 11.68], [4.08, 5.46, 12.08], [1.14, 13.05, 12.34], [1.47, 9.3, 12.27], [1.48, 2.12, 12.24], [1.73, 5.79, 12.39], [4.64, 13.19, 12.43], [0.06, 10.75, 12.87], [3.02, 10.55, 12.89], [5.81, 3.18, 13.11], [2.87, 3.15, 13.51], [1.62, 0.63, 13.72], [4.65, 8.09, 13.91], [4.36, 11.72, 13.93], [4.46, 4.53, 13.93], [4.13, 0.97, 13.95], [1.18, 8.43, 14.14], [2.76, 5.79, 14.48], [5.7, 6.01, 14.64], [0.18, 12.67, 14.91], [3.12, 12.9, 15.07], [4.7, 10.26, 15.41], [1.75, 3.35, 15.6], [1.42, 14.15, 15.62], [1.52, 6.97, 15.62], [1.23, 10.59, 15.64], [4.26, 3.68, 15.83], [2.94, 1.21, 16.14], [0.0, 1.1, 16.31], [2.94, 8.07, 16.61], [0.0, 7.95, 16.78], [1.32, 5.48, 17.08], [4.17, 12.94, 17.27], [4.46, 2.2, 17.29], [4.36, 9.38, 17.3], [4.69, 5.82, 17.31], [1.76, 13.28, 17.51], [0.18, 10.64, 17.85], [3.12, 10.86, 18.0], [2.76, 3.15, 18.28], [5.7, 3.38, 18.43], [4.12, 0.73, 18.77], [1.19, 8.2, 18.97], [1.52, 4.63, 18.98], [1.42, 11.82, 18.99], [1.71, 1.07, 19.01], [4.56, 8.53, 19.2], [0.0, 6.06, 19.5], [2.94, 5.94, 19.67], [0.0, 12.92, 19.97], [2.94, 12.8, 20.14], [1.62, 10.33, 20.45], [4.65, 3.42, 20.64], [4.36, 7.05, 20.66], [4.46, 14.23, 20.66], [4.13, 10.66, 20.68], [1.18, 3.76, 20.87], [2.76, 1.12, 21.21], [5.7, 1.34, 21.37], [0.18, 8.0, 21.64], [3.12, 8.23, 21.8], [4.7, 5.58, 22.14], [1.75, 13.05, 22.33], [1.42, 9.48, 22.35], [1.52, 2.3, 22.35], [1.23, 5.92, 22.37], [4.26, 13.37, 22.6], [2.98, 10.9, 22.9], [0.06, 10.84, 23.1], [3.08, 3.28, 23.23], [0.07, 3.27, 23.5], [1.61, 0.76, 23.79], [4.01, 8.14, 24.12], [4.43, 11.87, 24.03], [4.41, 4.73, 24.05], [4.56, 1.37, 23.98], [1.66, 8.57, 24.23], [0.1, 5.96, 24.58], [2.98, 6.05, 24.63], [2.81, 12.74, 25.15], [0.03, 12.95, 25.27], [4.18, 10.46, 25.63], [1.64, 3.76, 25.83], [1.62, 0.06, 25.59], [1.19, 7.2, 25.82], [1.44, 10.84, 25.76], [4.23, 3.6, 25.82], [0.28, 1.44, 26.23], [3.42, 0.78, 26.25], [5.58, 8.19, 26.71], [2.85, 8.12, 26.75], [1.53, 5.66, 27.1], [4.48, 13.12, 27.16], [4.6, 2.26, 27.32], [4.16, 9.5, 27.38], [3.49, 6.09, 28.03], [2.82, 11.31, 27.94], [-0.01, 10.71, 27.89], [2.63, 2.55, 27.93], [2.97, 9.9, 48.37], [4.35, 13.99, 47.46], [0.02, 9.34, 48.3], [3.88, 12.31, 47.16], [1.14, 11.58, 46.97], [1.45, 9.97, 47.47], [2.46, 12.34, 46.09], [1.81, 9.16, 45.93], [4.62, 9.81, 45.83], [2.91, 11.67, 44.56], [4.34, 10.66, 44.37], [5.86, 11.49, 44.07], [3.86, 9.59, 43.11], [1.0, 9.02, 42.76], [0.46, 12.17, 42.51], [2.44, 9.77, 42.1], [1.89, 11.41, 41.84], [4.93, 12.0, 41.49], [2.97, 9.18, 40.54], [4.39, 13.01, 40.17], [5.8, 9.18, 39.81], [3.86, 11.98, 38.86], [1.0, 11.42, 38.51], [0.46, 9.78, 38.26], [2.44, 12.17, 37.84], [1.89, 9.01, 37.59], [4.93, 9.6, 37.23], [2.97, 11.58, 36.28], [4.39, 10.62, 35.92], [5.8, 11.58, 35.56], [3.86, 9.59, 34.61], [1.0, 9.02, 34.26], [0.46, 12.17, 34.01], [2.45, 9.78, 33.59], [1.92, 11.43, 33.4], [4.95, 11.99, 32.94], [3.23, 9.39, 32.05], [4.4, 13.06, 31.67], [0.81, 8.53, 31.49], [3.91, 12.23, 30.21], [1.1, 11.31, 30.36], [0.53, 9.95, 29.37], [2.34, 12.13, 29.42], [2.08, 9.03, 29.23], [4.94, 9.0, 29.67], [2.97, 5.11, 48.37], [4.35, 9.2, 47.46], [0.02, 4.55, 48.3], [3.88, 7.52, 47.16], [1.14, 6.79, 46.97], [1.45, 5.18, 47.47], [2.46, 7.55, 46.09], [1.81, 4.37, 45.93], [4.62, 5.02, 45.83], [2.91, 6.88, 44.56], [4.34, 5.87, 44.37], [5.86, 6.7, 44.07], [3.86, 4.8, 43.11], [1.0, 4.23, 42.76], [0.46, 7.38, 42.51], [2.44, 4.98, 42.1], [1.89, 6.62, 41.84], [4.93, 7.21, 41.49], [2.97, 4.39, 40.54], [4.39, 8.22, 40.17], [5.8, 4.39, 39.81], [3.86, 7.2, 38.86], [1.0, 6.63, 38.51], [0.46, 4.99, 38.26], [2.44, 7.38, 37.84], [1.89, 4.22, 37.59], [4.93, 4.81, 37.23], [2.97, 6.79, 36.28], [4.39, 5.83, 35.92], [5.8, 6.79, 35.56], [3.86, 4.8, 34.61], [1.0, 4.23, 34.26], [0.46, 7.38, 34.01], [2.43, 5.01, 33.63], [1.97, 6.66, 33.42], [5.09, 7.07, 32.77], [2.92, 4.29, 32.13], [5.24, 7.55, 31.01], [5.68, 4.39, 31.34], [3.5, 7.05, 30.6], [0.13, 6.52, 29.76], [0.29, 4.79, 29.71], [2.43, 8.41, 30.85], [2.02, 4.5, 29.65], [5.34, 3.88, 28.47], [2.97, 0.32, 48.37], [4.35, 4.42, 47.46], [0.02, 14.12, 48.3], [3.88, 2.73, 47.16], [1.14, 2.0, 46.97], [1.45, 0.39, 47.47], [2.46, 2.76, 46.09], [1.81, 13.95, 45.93], [4.62, 0.23, 45.83], [2.91, 2.09, 44.56], [4.34, 1.08, 44.37], [5.86, 1.91, 44.07], [3.86, 0.01, 43.11], [1.0, 13.81, 42.76], [0.46, 2.59, 42.51], [2.44, 0.19, 42.1], [1.89, 1.83, 41.84], [4.93, 2.42, 41.49], [2.97, 13.97, 40.54], [4.39, 3.43, 40.17], [5.8, 13.97, 39.81], [3.86, 2.41, 38.86], [1.0, 1.84, 38.51], [0.46, 0.2, 38.26], [2.44, 2.59, 37.84], [1.89, 13.8, 37.59], [4.93, 0.02, 37.23], [2.97, 2.0, 36.28], [4.39, 1.04, 35.92], [5.8, 2.0, 35.56], [3.86, 0.01, 34.61], [1.0, 13.81, 34.26], [0.46, 2.59, 34.01], [2.44, 0.2, 33.61], [1.91, 1.84, 33.38], [4.92, 2.31, 33.04], [2.96, 13.97, 32.05], [4.35, 3.38, 31.8], [5.81, 14.02, 31.29], [3.85, 2.36, 30.48], [1.08, 1.88, 30.31], [0.44, 0.35, 29.78], [2.4, 2.78, 29.62], [1.66, 13.71, 28.93], [5.06, 0.65, 28.64]], "largest_force_eV_per_A": 0.142}, "notes_on_the_results": {"warnings": ["PbZrO₃'s bare levels, and so the dipole, are those of its partly filled plane, and may be far from a real surface's. So may the line-up, where the crystals hardly bond.", "The joined cell has rearranged, moving an atom of O in PbZrO₃ by 2.7 Å and an atom of Ge in GeO₂ by 1.8 Å, and another search could end elsewhere.", "Alone, the slab of GeO₂ has rearranged, moving an atom of O by 3.0 Å. Its bare levels are that slab's, and the work is measured against it."]}, "run_times": ["structure search with the learned potential PET-MAD and D3 (255 atoms): 1,394 s on 16 vCPUs (AMD EPYC).", "r²SCAN+rVV10 potentials and edges of a bulk crystal in our DFT code, 2 runs (9 to 40 atoms): 4 to 16 s each on 16 vCPUs (AMD EPYC, Intel Xeon).", "HSE06 band edges of a bulk crystal in our DFT code (40 atoms): 50 s on 60 vCPUs (AMD EPYC).", "HSE06 band edges of a bulk crystal in our DFT code (9 atoms): 9 s on 16 vCPUs (AMD EPYC).", "r²SCAN+rVV10 relaxation of a slab in our DFT code, 5 runs (120 to 255 atoms): 173 to 2,748 s each on 16 vCPUs (AMD EPYC).", "r²SCAN+rVV10 single point of a slab in our DFT code, 5 runs (120 to 255 atoms): 64 to 391 s each on 16 vCPUs (AMD EPYC)."]}